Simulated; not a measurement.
{"formula": "MnZr4Te8", "space_group": "C2/m", "property": "orbital make-up of the electronic states", "method": {"name": "r²SCAN+rVV10, with Löwdin's projections of the states", "program": "our DFT code", "known_error": "In our tests on 61 crystals, our DFT code and VASP agreed within 0.05 eV on a centre and 1 point on a share nine times in ten, but another choice of orbitals often changes a share by 10 to 60% of itself, and typically moves a centre by 0.1 eV, or by 0.3 for an early metal's d and 0.7 for a metal's p."}, "notes": ["Our DFT code projects the states on free atoms' orbitals, made orthogonal by Löwdin's method, and our own script averages over energy, so counts and shares are approximate.", "A shell's centre is the mean energy of the middle 80% of its filled states, over all its element's atoms, and its marks are the means around their 10% and 90% points. Its count includes its share of the bonds, so a formally empty shell has one too.", "Energies are from the Fermi level, and states are counted down to −12 eV, or −17 for Zr 4d, Te 5s and Te 5p. A shell may have gaps between its marks, so its centre is a mean and needn't be a level. Weight in a distant band can pull a mark far out, and the centre too.", "Densities of states are of both spins, and are converged to about 5%, except beside narrow peaks and in dips. Those at the Fermi level are averaged over about 0.1 eV, so beside a steep edge they take in its tail.", "The rest of the states lies in shells that aren't named, such as most elements' outer s, or in no orbital, as between the atoms. Most metals' empty p shells aren't projected on, so their neighbours' counts and shares take in part of that weight.", "These states are calculated without spin–orbit coupling, which would split Te 5p.", "The remaining notes are on the crystal's structure and ground state.", "r²SCAN+rVV10 can give a metal moments that are too large, or that the real one lacks, and can choose the wrong order."], "structure": {"cell": {"a": 13.427, "b": 7.994, "c": 9.614, "beta": 134.07}, "sites": [["Mn", "2a", 0, 0, 0], ["Zr", "4h", 0, 0.2606, 0.5], ["Zr", "4i", 0.251, 0, 0.0073], ["Te", "4i", 0.049, 0, 0.3381], ["Te", "4i", 0.4504, 0, 0.669], ["Te", "8j", 0.2016, 0.2557, 0.1699]], "relaxed_in": "r²SCAN+rVV10", "starting_structure": "a guess, made by putting other elements into another crystal's structure, and relaxing or resizing it with learned potentials"}, "values": {"filled_shells": {"Mn 3d": {"electrons_per_atom": 5.5, "centre_eV": -3.58, "lower_mark_eV": -4.8, "upper_mark_eV": -1.5}, "Zr 4d": {"electrons_per_atom": 3.0, "centre_eV": -2.93, "lower_mark_eV": null, "upper_mark_eV": -0.6}, "Te 5s": {"electrons_per_atom": 1.8, "centre_eV": -11.58, "lower_mark_eV": -12.2, "upper_mark_eV": -9.1}, "Te 5p": {"electrons_per_atom": 4.4, "centre_eV": -3.21, "lower_mark_eV": -5.0, "upper_mark_eV": -1.5}}, "states_at_the_fermi_level_per_eV_per_atom": 0.34, "mean_states_per_eV_per_atom_in_ranges_from_the_fermi_level": {"−1.5 to 0 eV": 0.32, "−0.3 to 0 eV": 0.34, "0 to 0.3 eV": 0.4, "0 to 1.5 eV": 0.65}, "shares_at_the_fermi_level_percent": {"Zr 4d": 70, "Te 5p": 18, "Mn 3d": 5, "Te 5s": 1, "the rest": 5}, "states_at_the_fermi_level_per_eV_per_atom_of_its_element": {"Mn 3d": 0.22, "Zr 4d": 0.79, "Te 5s": 0.007, "Te 5p": 0.1}}, "ground_state": {"method": "r²SCAN+rVV10", "program": "our DFT code", "energy_above_hull_meV_per_atom": 0, "magnetic_order": "antiferromagnetic"}, "notes_on_the_results": {"notes": ["Part of Zr 4d lies far down, among the s bands, which pull its lower mark down to −7.6 eV, so that isn't given as a value.", "Within 1.5 eV of the Fermi level the density of states, per eV and atom and averaged over about 0.1 eV, is highest (1.06) at the upper end of that range. Within 1.5 eV of the Fermi level it is lowest (0.15) at −0.55 eV."]}, "run_times": {"this_property": ["Our DFT code, r²SCAN+rVV10 single point with density of states (26 atoms, 75 k-points, 500-point k-mesh for the density of states, spin-polarised): 4.6 min on 16 vCPUs (AMD EPYC)."]}}